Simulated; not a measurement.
{"formula": "K6CaCl8", "space_group": "Fm-3m", "property": "effective masses", "method": {"name": "r²SCAN+rVV10 without spin–orbit coupling or phonons, as the bare bands' conductivity masses, averaged over each edge's carriers at 300 K", "program": "The DFT code and BoltzTraP2 26.3.1", "known_error": "We have no test on bands as narrow as its holes', whose masses depend strongly on the functional, and whose real carriers often hop as small polarons, while in our tests the electrons' masses of 12 semiconductors were 8% off HSE06's."}, "notes": ["The distance to the next band is the least at one k-point, among the states within 0.1 eV of the edge.", "The remaining notes are on the crystal's structure and ground state.", "The gap of a halide in r²SCAN+rVV10 is typically 25 to 35% too narrow, by our tests."], "structure": {"cell": {"a": 12.403}, "sites": [["K", "24d", 0, 0.25, 0.25], ["Ca", "4a", 0, 0, 0], ["Cl", "8c", 0.25, 0.25, 0.25], ["Cl", "24e", 0.2213, 0, 0]], "relaxed_in": "r²SCAN+rVV10", "starting_structure": "a guess, made by putting other elements into another crystal's structure, and relaxing or resizing it with learned potentials"}, "values": {"electron_mass_mₑ": 0.48, "electron_density_of_states_mass_mₑ": 0.48, "effective_density_of_conduction_states_at_300_K_per_cm3": 8.3e+18, "conduction_bottom_at": "Γ", "distance_to_the_next_conduction_band_eV": 0.88, "hole_mass_mₑ": 7.5, "hole_density_of_states_mass_mₑ": 11, "effective_density_of_valence_states_at_300_K_per_cm3": 9.6e+20, "valence_top_at": "Γ", "distance_to_the_next_valence_band_eV": 0.0}, "ground_state": {"method": "r²SCAN+rVV10", "program": "dft", "energy_above_hull_meV_per_atom": 9, "magnetic_order": "none"}, "notes_on_the_results": {"notes": ["Three bands meet at the valence top, to within 5 meV."]}, "run_times": {"this_property": ["r²SCAN+rVV10 single point with band energies (15 atoms, 3×3×3 k-mesh, bands at 10 k-points): 15 s on 4 vCPUs (Intel Xeon).", "r²SCAN+rVV10 single point with band energies, 4 runs (15 atoms, 3×3×3 k-mesh): from 13 s (bands at 56 k-points) to 41 s (bands at 320 k-points) on 16 vCPUs (Intel Xeon), summing to 97 s.", "BoltzTraP2, band interpolation and Boltzmann transport (15 atoms, 16 bands, 95 irreducible k-points): 5 s on 4 vCPUs (AMD EPYC).", "Together these used 27 vCPU-minutes."]}}